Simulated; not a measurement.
{"material": "P6₃/mmc Pt₂B(10-10) on I4/mmm KrF₂(101)", "family": "metals on semiconductors and insulators", "design": {"substrate": "KrF2", "film": "Pt2B", "fit": 1}, "method": "Our DFT code. r²SCAN+rVV10 with PAW at 480 eV and a dipole correction, on two stoichiometric slabs that meet at one interface, in vacuum. A metal's slab is about 12 Å thick, and another's about 18 to 22 Å, or less in the densest crystals. The learned potential PET-MAD, with D3, thins the strained film, relaxes each slab's far face, and searches the placings of a few stored endings. It moves a magnetic metal, and some other magnets, only as a whole, and those thin as a usual metal does. For up to three pairs of endings, DFT then relaxes up to 6 Å on each side of the interface, with the rest of the film rigid, and the same atoms of each slab alone. The values are those of the pair with the highest work of separation less the cost of its two cuts, which is the potential's less what the bare slabs gain in DFT. Band edges are the unstrained bulk crystals' in HSE06, plus spin–orbit shifts from r²SCAN in VASP where an element is as heavy as Cu (in a magnet, only with Se, Br, Te or I). They are lined up by the atoms' potentials in each slab's middle, and followed to the interface along any field there. Where a metal's carriers enter r²SCAN's own bands, they are read just behind the relaxed atoms. The crystals were relaxed once beforehand in VASP's r²SCAN+rVV10, and PET-MAD ranked their faces.", "check_against_measurements": {"summary": "The barriers were compared with published measurements on 249 pairs, whatever face was measured and with a pair's two barriers related by its measured gap, and were 0.45 eV off for electrons and 0.53 for holes (root mean square), with the largest misses on wide gaps. Their differences between two substrates under one metal beat predicting none, though for electrons only narrowly without the gaps of over 5 eV, but those between two metals on one substrate didn't: they were 0.44 eV off against 0.38, though 70% of those measured at 0.2 eV or more had the right sign. The works were compared with those of 62 pairs, mostly from liquid drops on ceramics or glass and then raised by 28% (the median by which the solid metals' calculated surface energies exceed their liquids' measured surface tensions), and were 0.76 J/m² too high on average, most of all on nitrides, SiC and diamond, and their differences were worse than predicting none (1.04 against 0.54 J/m²). The dipole is unchecked. Where two metals' barriers were calculated to differ by 0.65 eV or more, the measured difference was typically a third of that, so a ranking of metals is the calculation's, and may not hold in real contacts. The 25 electron barriers that were calculated at 0.6 eV or less, with 1.5 eV or more for holes, were 0.5 eV too low on average. About a fifth of the library was added after this comparison: most of its magnets, ordered alloys and semimetals, every crystal of over 24 atoms, and those with Pr, Nd or a noble gas. Eleven electron barriers with those metals, seven of them Cr's, were then 0.77 eV off, or 0.43 without Cr on BN, which was 2.2 eV too low. Three more were stopped unfinished.", "properties": {"electron barrier": {"bar": "missed, with an error in a change of substrate of 0.63 eV, against a bar of 0.40 and 1.31 for predicting no change", "least_change_taken_as_resolved": "0.65 eV"}, "hole barrier": {"bar": "missed, with an error in a change of substrate of 0.80 eV, against a bar of 0.40 and 1.71 for predicting no change", "least_change_taken_as_resolved": "0.8 eV"}}, "failed": {"a barrier's change between two metals on one substrate": "an error of 0.44 eV, against a bar of 0.40 and 0.38 for predicting no change", "work of separation": "an error in a change of 1.04 J/m², against a bar of 0.45 and 0.54 for predicting no change"}}, "known_limit": "Against measurements of liquid metals on crystals with a gap, this method's works of separation did worse than predicting no change. They are those of ideal, clean faces, and can be many times the measured ones, above all on diamond, SiC and nitrides. Our DFT code often warns that a k-mesh, which is shifted off Γ, lacks the crystal's symmetry. For 107 bulk crystals with that warning, the HSE06 gaps were within 0.1 eV of VASP's. Its effect on the slabs is untested.", "no_result": "In the learned potential PET-MAD the two crystals' atoms mix at once, so the search found no abrupt interface.", "run_times": ["HSE06 band edges of a bulk crystal in our DFT code (3 atoms): 5 s on 16 vCPUs (AMD EPYC).", "r²SCAN+rVV10 potentials and edges of a bulk crystal in our DFT code (3 atoms): 4 s on 16 vCPUs (AMD EPYC)."]}